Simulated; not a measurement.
{"property": "nucleation of a metal on a surface: a small cluster, flat against heaped", "metal": "Zn", "atoms": 6, "substrate": "Si(111), with one CH₃ on each top Si atom", "series": ["Zn clusters on Si(111), with one CH₃ on each top Si atom, by the number of atoms", "Clusters of 6 atoms on Si(111), with one CH₃ on each top Si atom, by the metal", "Clusters of 6 Zn atoms, by the substrate"], "slab": "The slab was cut from the bulk crystal, with 3 bilayers and an H-capped back. The lowest bilayer and its H are held. Its cell has 99 atoms. A cluster on top may be only metastable, and bindings can't be compared between metals here.", "method": "Plane-wave PAW DFT, with a dipole correction, a 2×2 k-mesh and 0.03 eV of Gaussian smearing, from which the energies are extrapolated to none. r²SCAN+rVV10 (cutoff 510 eV) chose the structures. PBEsol (510 eV) and rev-vdW-DF2 (510 eV) relaxed those again wherever they give a value, with no wider search. All are on r²SCAN+rVV10's lattice. HSE06+D3(BJ) (510 eV) gives single points on r²SCAN+rVV10's structures. In the DFT code each final energy had a search for lower electronic states with collinear spins, which doesn't try every magnetic order. There is no spin–orbit, zero-point or thermal term, and no vibrations were calculated. The free atom is in each method's lowest state, which needn't be the real atom's.", "search": "The learned potentials PET-MAD-S v1.6.0 and PET-OMat-S v1.0.0 (with D3) and a third one relaxed 490 random, grown and altered starts, and any that split or came within 4.3 Å of its periodic image was dropped. r²SCAN+rVV10 at 450 eV on a 1×1 k-mesh shifted off Γ began to relax 21 of their low structures, and went on with 9, of which 4 had the full settings. A potential also chose some of the relaxations' steps, but every structure here ends on DFT's own forces (at most 0.06 eV/Å, or 0.08 in the other relaxed methods).", "definitions": "A cluster is heaped if an atom sits on top of others, or stands over 1.2 Å above one and clearly further from the slab, so an upright one counts. Any other is called flat, and can be tilted, puckered or even three-dimensional. Either may be a saddle. One under which a bond of the slab has parted counts apart, as reacted. Reactions, alloying and defects weren't searched for. But for their difference, the energies are of the lower of flat and heaped, and a positive binding is a gain.", "known_errors": "This method missed our own marks against measurements. In r²SCAN+rVV10, dimers' binding on metals had a median error of 47% (0.09 eV; always guessing the measured median gives 34%), too strong in 6 of 14, with the right sign in 10 of 11 changes over 0.1 eV. Lone atoms' binding, nearly all on metals, had a median error of 26% (0.53 eV; always guessing the measured median gives 15%), too strong in 21 of 26, with the right sign in 48 of 62 changes over 0.1 eV. Whether the flat cluster of six is the lower gave the observed wetting in 50 of 59 pairs, and wrongly said 'wets' in 9 and 'does not wet' in 0, while guessing that metals alone are wetted gets 50. No nitride, silica or passivated face was among these. A search of twice the effort from another seed, on 25 random pairs of this sort, ended over 0.1 eV lower for 8 of 129 structures and as much higher for 1 (by at most 1.2 eV, or 11% of that one's binding against free atoms). It found 6 forms that the first hadn't, and missed 3. With a denser mesh (and a metal one layer thicker) or a wider sheet, the binding per atom of 12 clusters of four against free atoms moved by at most 0.09 eV (2%). Heaped less flat moved by at most 0.11 eV (10% of its mean size), but for one case whose new search missed the lowest heap, by 2.0 eV.", "doubts": ["Some of these results are doubtful; see the notes after them."], "energies_eV": {"heaped less flat, for the whole cluster (positive if flat is lower)": {"r²SCAN+rVV10": -0.18, "PBEsol": -0.29, "rev-vdW-DF2": -0.2, "HSE06+D3(BJ)": -0.17}, "binding per atom, against lone adatoms": {"r²SCAN+rVV10": 0.35, "PBEsol": 0.38, "rev-vdW-DF2": 0.16, "HSE06+D3(BJ)": 0.15}, "binding of the last atom, against a lone adatom": {"r²SCAN+rVV10": 0.45, "PBEsol": 0.48, "rev-vdW-DF2": 0.22}, "energy per atom over the bulk metal": {"r²SCAN+rVV10": 1.23, "PBEsol": 1.16, "rev-vdW-DF2": 0.85}, "binding per atom, against free atoms": {"r²SCAN+rVV10": 0.46, "PBEsol": 0.42, "rev-vdW-DF2": 0.25, "HSE06+D3(BJ)": 0.35}, "binding against two clusters, of 4 and 2 atoms": {"r²SCAN+rVV10": 0.67, "PBEsol": 0.66, "rev-vdW-DF2": 0.32, "HSE06+D3(BJ)": 0.27}, "binding against two clusters, of 3 and 3 atoms": {"r²SCAN+rVV10": 1.0, "PBEsol": 1.08, "rev-vdW-DF2": 0.54}}, "agreement_on_the_sign": {"heaped less flat, for the whole cluster (positive if flat is lower)": "all 4 methods agree", "binding per atom, against lone adatoms": "all 4 methods agree"}, "structures_in_r²SCAN+rVV10": {"surface_cell_ang": [[11.53, 0.0], [-5.77, 9.99]], "flat": {"shape": "planar", "raised_atoms": 0, "distances_between_neighbours_ang": [2.56, 2.56, 2.56, 2.56, 2.57, 2.57, 2.89, 2.9, 2.91], "each_atom's_nearest_in_the_slab_ang": ["H 2.93, H 3.12, H 3.31, H 3.32", "H 2.95, H 3.09, C 3.34, H 3.36", "H 2.93, H 3.13, H 3.30, H 3.35", "H 2.92, H 3.13, H 3.28, H 3.35", "H 2.94, H 3.11, C 3.34, H 3.35", "H 2.95, H 3.10, C 3.34, H 3.34"], "heights_over_the_clean_slab's_highest_atom_but_H_ang": [3.06, 3.24, 3.07, 3.06, 3.24, 3.24], "largest_move_of_a_slab_atom_but_H_ang": 0.03, "bader_charge_e": 0.07, "atoms'_Hirshfeld_moments_muB": [0.0, 0.0, 0.0, 0.0, 0.0, 0.0], "moment_of_the_cell_muB": 0.0, "highest_filled_and_lowest_empty_level_on_the_mesh_from_the_vacuum_eV": [-4.35, -3.12], "binding_within_the_cluster_lifted_off_and_frozen_eV": 1.73, "binding_of_that_frozen_cluster_to_the_slab_eV": 0.85, "distance_to_its_periodic_image_ang": 6.4, "atoms_from_its_middle_ang": ["Zn 1.45 -0.85 -0.09", "Zn 2.56 1.45 0.09", "Zn 0.01 1.67 -0.08", "Zn -1.45 -0.82 -0.09", "Zn -0.02 -2.94 0.09", "Zn -2.54 1.49 0.09"], "nearest_slab_atoms_ang": ["H -1.31 0.31 -2.78", "H 0.37 -1.26 -2.78", "H 0.89 0.99 -2.79", "H 0.61 -3.01 -2.78", "H -2.94 1.00 -2.79", "H 2.30 2.06 -2.78", "H 2.53 0.31 -2.78", "H -1.53 2.07 -2.78", "H -1.03 -2.34 -2.79", "H 2.81 -2.31 -2.75", "C -1.93 1.12 -3.17", "C -0.01 -2.20 -3.17", "C 1.91 1.12 -3.17", "H -3.44 -1.27 -2.74", "H 0.60 3.63 -2.74"]}, "heaped": {"shape": "three-dimensional", "raised_atoms": 1, "distances_between_neighbours_ang": [2.54, 2.56, 2.57, 2.58, 2.61, 2.61, 2.61, 2.75, 2.77, 3.05], "each_atom's_nearest_in_the_slab_ang": ["H 5.21", "H 2.84", "H 3.36", "H 3.00, H 3.31, H 3.31, C 3.43", "H 3.10, H 3.22, H 3.38", "H 2.88, H 3.12, H 3.14"], "heights_over_the_clean_slab's_highest_atom_but_H_ang": [5.45, 3.13, 3.52, 3.35, 3.3, 2.99], "largest_move_of_a_slab_atom_but_H_ang": 0.03, "bader_charge_e": 0.07, "atoms'_Hirshfeld_moments_muB": [0.0, 0.0, 0.0, 0.0, 0.0, 0.0], "moment_of_the_cell_muB": 0.0, "highest_filled_and_lowest_empty_level_on_the_mesh_from_the_vacuum_eV": [-4.25, -3.02], "binding_within_the_cluster_lifted_off_and_frozen_eV": 2.16, "binding_of_that_frozen_cluster_to_the_slab_eV": 0.6, "distance_to_its_periodic_image_ang": 6.5, "atoms_from_its_middle_ang": ["Zn 1.17 -0.09 1.83", "Zn -1.82 -1.36 -0.49", "Zn -0.09 1.12 -0.11", "Zn 2.44 0.65 -0.28", "Zn 0.94 -1.42 -0.32", "Zn -2.64 1.11 -0.63"], "nearest_slab_atoms_ang": ["H -1.73 -0.75 -3.26", "H -1.49 1.01 -3.27", "H 2.31 0.99 -3.26", "H 0.39 -2.33 -3.24", "H -3.94 -0.05 -3.23", "H -3.64 2.55 -3.24", "H 2.12 -0.76 -3.25", "H 3.73 -0.05 -3.24", "H -3.43 -2.33 -3.23", "H -0.10 -0.07 -3.25"]}}, "states_in_HSE06+D3(BJ)": {"flat": {"moment_of_the_cell_muB": 0.0, "highest_filled_and_lowest_empty_level_on_the_mesh_from_the_vacuum_eV": [-4.55, -2.88]}, "heaped": {"moment_of_the_cell_muB": 0.0, "highest_filled_and_lowest_empty_level_on_the_mesh_from_the_vacuum_eV": [-4.47, -2.8]}, "clean slab": {"band_edges_from_the_vacuum_on_a_3x3_mesh_through_Gamma_eV": [-4.23, -2.56]}, "D3's_part_of_heaped_less_flat_which_can_jump_with_coordination_eV": 0.13}, "lone_adatom": {"binding_against_the_free_atom_eV": {"r²SCAN+rVV10": 0.11, "PBEsol": 0.04, "rev-vdW-DF2": 0.09, "HSE06+D3(BJ)": 0.19}, "in_r²SCAN+rVV10": {"each_atom's_nearest_in_the_slab_ang": ["H 3.17, H 3.19, H 3.22, H 3.60, H 3.64"], "heights_over_the_clean_slab's_highest_atom_but_H_ang": [3.18], "largest_move_of_a_slab_atom_but_H_ang": 0.01, "bader_charge_e": 0.02, "atoms'_Hirshfeld_moments_muB": [0.0], "moment_of_the_cell_muB": 0.0, "highest_filled_and_lowest_empty_level_on_the_mesh_from_the_vacuum_eV": [-4.04, -2.81]}}, "free_atom's_unpaired_electrons": {"r²SCAN+rVV10": 0.0, "PBEsol": 0.0, "rev-vdW-DF2": 0.0, "HSE06+D3(BJ)": 0.0}, "bulk_metal_cohesive_energy_eV": {"r²SCAN+rVV10": 1.69, "PBEsol": 1.58, "rev-vdW-DF2": 1.1}, "clean_slab_in_r²SCAN+rVV10": {"band_edges_from_the_vacuum_on_a_3x3_mesh_through_Gamma_eV": [-3.96, -2.72]}, "other_runs": "Those of the lone adatom, the clean slab and the other references are in this pair's record of two atoms, and each smaller cluster's in its own.", "notes_on_the_results": {"doubts": ["With 6 Zn a learned potential gave a lower structure that came too near its periodic image, such as an endless chain, so a larger cell may hold a lower and longer shape."]}, "run_times": ["relaxations with a learned potential, and not DFT, 5 runs (105 atoms): 1 to 17 s each on one shared H100.", "search for a cluster's structures on the learned potential PET-MAD-S v1.6.0 (105 atoms): 619 s on 8 vCPUs (AMD EPYC).", "search for a cluster's structures on the learned potential PET-OMat-S v1.0.0 (105 atoms): 568 s on 8 vCPUs (AMD EPYC).", "r²SCAN+rVV10 points of a first look at a cluster, in the DFT code, 7 runs (105 atoms): 11 to 15 s each on one H100.", "r²SCAN+rVV10 points of a first look at a cluster (first steps chosen on PET-OMat-S v1.0.0, corrected to them), in the DFT code, 9 runs (105 atoms): 18 to 54 s each on one H100.", "r²SCAN+rVV10 points of a first look at a cluster (first steps chosen on PET-MAD-S v1.6.0, corrected to them), in the DFT code, 5 runs (105 atoms): 19 to 29 s each on one H100.", "r²SCAN+rVV10 points that relax a cluster, in the DFT code, 5 runs (105 atoms): 11 to 19 s each on one H100.", "r²SCAN+rVV10 points that relax a cluster (first steps chosen on PET-OMat-S v1.0.0, corrected to them), in the DFT code, 4 runs (105 atoms): 21 to 40 s each on one H100.", "r²SCAN+rVV10 points that relax a cluster, with the search for lower states, in the DFT code, 2 runs (105 atoms): 17 to 20 s each on one H100.", "r²SCAN+rVV10 points that relax a cluster, with the search for lower states (first steps chosen on PET-OMat-S v1.0.0, corrected to them), in the DFT code, 2 runs (105 atoms): 25 to 34 s each on one H100.", "PBEsol points that relax a cluster, with the search for lower states, in the DFT code (105 atoms): 14 s on one H100.", "rev-vdW-DF2 points that relax a cluster, with the search for lower states, in the DFT code (105 atoms): 21 s on one H100.", "HSE06+D3(BJ) single point of a cluster on its slab, with the search for lower states, in the DFT code, 2 runs (105 atoms): 32 s each on one H100.", "r²SCAN+rVV10 single points of a cluster lifted off its slab, with the search for lower states, in the DFT code, 2 runs (6 atoms): 13 to 15 s each on one H100.", "PBEsol points that relax a cluster, with the search for lower states (first steps chosen on PET-OMat-S v1.0.0, corrected to them), in the DFT code (105 atoms): 23 s on one H100.", "rev-vdW-DF2 points that relax a cluster, with the search for lower states (first steps chosen on PET-OMat-S v1.0.0, corrected to them), in the DFT code (105 atoms): 42 s on one H100."]}